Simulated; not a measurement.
{"material": "P-42₁c Pd₄Se(100) on P-4m2 InGaP₂(100) [zincblende (110)]", "family": "metals on semiconductors and insulators", "design": {"substrate": "InGaP2", "film": "Pd4Se", "fit": 1}, "method": "One abrupt interface between two stoichiometric slabs in vacuum, at 0 K, with the film strained to the substrate. Indices are on the axes of each space group's standard setting. Each crystal was relaxed beforehand in r²SCAN+rVV10 in VASP. The learned potential PET-MAD ranked its faces and endings, and with D3 chose the arrangement, and but for magnetic metals and some other magnets set the film's thinning and inner displacements and each slab's far face, which DFT holds as they are. r²SCAN+rVV10 in our DFT code (PAW, 480 eV, dipole correction) relaxed up to 6 Å on each side of the interface, and the same atoms of each slab alone, for up to three pairs of endings. The values are those of the pair with the highest work of separation less the cost of its two cuts, which is the potential's less what the bare slabs gain in DFT. That pair's bare film is then compared, by its shape, with a table, made once beforehand, of the substrates that this library's calculations relaxed for the same cut of its face. Here the most like of them lies clearly above the lowest in a cell that tiles this one, of those with no more paired anions. So the film is also started from that lowest slab, strained to fit, and relaxed and run in the same way as the search's. It ends 0.25 J/m² lower, so the work of separation, the film's bare levels and the dipole are that film's. Band edges are those of the unstrained bulk crystals in HSE06, plus any spin–orbit shift, lined up by the atoms' potentials in each slab's middle, and followed to the interface along any field there. The spin–orbit shifts of InGaP₂ are from r²SCAN in VASP.", "check_against_measurements": {"summary": "The barriers were compared with published measurements on 249 pairs, whatever face was measured and with a pair's two barriers related by its measured gap, and were 0.45 eV off for electrons and 0.53 for holes (root mean square), with the largest misses on wide gaps. Their differences between two substrates under one metal beat predicting none, though for electrons only narrowly without the gaps of over 5 eV, but those between two metals on one substrate didn't: they were 0.44 eV off against 0.38, though 70% of those measured at 0.2 eV or more had the right sign. The works were compared with those of 62 pairs, mostly from liquid drops on ceramics or glass and then raised by 28% (the median by which the solid metals' calculated surface energies exceed their liquids' measured surface tensions), and were 0.76 J/m² too high on average, most of all on nitrides, SiC and diamond, and their differences were worse than predicting none (1.04 against 0.54 J/m²). The dipole is unchecked. Where two metals' barriers were calculated to differ by 0.65 eV or more, the measured difference was typically a third of that, so a ranking of metals is the calculation's, and may not hold in real contacts. The 25 electron barriers that were calculated at 0.6 eV or less, with 1.5 eV or more for holes, were 0.5 eV too low on average. About a fifth of the library was added after this comparison: most of its magnets, ordered alloys and semimetals, every crystal of over 24 atoms, and those with Pr, Nd or a noble gas. Eleven electron barriers with those metals, seven of them Cr's, were then 0.77 eV off, or 0.43 without Cr on BN, which was 2.2 eV too low. Three more were stopped unfinished.", "properties": {"electron barrier": {"bar": "missed, with an error in a change of substrate of 0.63 eV, against a bar of 0.40 and 1.31 for predicting no change", "least_change_taken_as_resolved": "0.65 eV"}, "hole barrier": {"bar": "missed, with an error in a change of substrate of 0.80 eV, against a bar of 0.40 and 1.71 for predicting no change", "least_change_taken_as_resolved": "0.8 eV"}}, "failed": {"a barrier's change between two metals on one substrate": "an error of 0.44 eV, against a bar of 0.40 and 0.38 for predicting no change", "work of separation": "an error in a change of 1.04 J/m², against a bar of 0.45 and 0.54 for predicting no change"}}, "known_limit": "Against measurements of liquid metals on crystals with a gap, this method's works of separation did worse than predicting no change. They are those of ideal, clean faces, and can be many times the measured ones, above all on diamond, SiC and nitrides.", "warnings": ["Under this face, InGaP₂'s ordered cell has planes with unlike shares of In and Ga, where a random alloy's are alike. So its bare levels and the values belong to this ordering and ending, and needn't be the alloy's.", "InGaP₂ is a small ordered cell, which stands for a crystal whose mixed atoms are usually disordered. Its gap and band edges may differ from a random one's by a few tenths of an eV.", "Nothing tests how far the two crystals would react in time, or whether this interface could be grown. Other faces, endings or oxygen contents can give very different values."], "caution": "Some of these results are doubtful; see the notes after them.", "substrate": {"formula": "InGaP2", "space_group": "P-4m2", "lattice_lengths_A": [3.985, 3.985, 5.709], "face": "(100)", "cells_in_the_ending": 1, "outer_planes_before_relaxing": "InP, GaP at 2.0 Å", "on_the_relaxed_bare_face": "each element's outermost atom lies at a depth of 0.0 Å for P, 0.6 Å for In and 2.1 Å for Ga", "hse06_gap_eV": 1.78, "r2scan_rvv10_gap_without_spin_orbit_coupling_eV": 1.39, "spin_orbit_coupling_included": true, "bare_ionisation_energy_eV": 5.42, "bare_electron_affinity_eV": 3.64}, "film": {"formula": "Pd4Se", "space_group": "P-42_1c", "lattice_lengths_A": [5.255, 5.255, 5.677], "face": "(100)", "cells_in_the_ending": 1, "outer_planes_before_relaxing": "Pd, Pd₂ at 0.6 Å, Pd at 1.3 Å, Se at 2.0 Å", "on_the_relaxed_bare_face": "each element's outermost atom lies at a depth of 0.0 Å for Pd and 0.5 Å for Se", "note": "The lattice lengths are the unstrained crystal's, and the bare levels the strained film's.", "bare_work_function_eV": 5.05}, "fit": "3 cells of Pd₄Se(100) on 4 of InGaP₂(100), with [001] along [001], in 91.0 Å² and 171 atoms; the film is strained by +1.1% and +0.6% in the plane and −0.8% along its normal", "values": {"electron_barrier_eV": 0.93, "hole_barrier_eV": 0.85, "work_of_separation_J_per_m2": 2.51, "shortest_distance_across_A": 2.28, "interface_dipole_eV": 0.48}, "standard_errors": {}, "definitions": {"electron_barrier_eV": "The substrate's conduction edge less the Fermi level.", "hole_barrier_eV": "The Fermi level less the substrate's valence edge.", "work_of_separation_J_per_m2": "The energy to part the interface into two relaxed slabs, with the film still strained.", "shortest_distance_across_A": "The shortest distance between an atom of the substrate and one of the film.", "interface_dipole_eV": "How far joining raises the film's levels against the substrate's, from where a common vacuum level puts them."}, "search": ["the learned potential PET-MAD, with D3's dispersion, relaxed 64 placings of 4 pairs of endings, and has a work of separation of 2.71 J/m² for this one, against its own bare slabs", "InGaP₂ ends, before relaxing and in one cell of its face, in InP, GaP at 2.0 Å", "Pd₄Se ends, before relaxing and in one cell of its face, in Pd, Pd₂ at 0.6 Å, Pd at 1.3 Å, Se at 2.0 Å", "InGaP₂'s indices are on its ordered cell's axes, and its (100) is the (110) face of its parent zincblende"], "other_endings": ["with InGaP₂ ending in GaP, InP at 2.0 Å, the search's own cells rank 0.11 J/m² behind in the same DFT, and that pair was taken no further", "with InGaP₂ ending in GaP, InP at 2.0 Å and Pd₄Se ending in Se, Pd at 0.7 Å, Pd₂ at 1.3 Å, Pd at 2.0 Å, the search's own cells rank 1.43 J/m² behind in the same DFT, and that pair was taken no further"], "bonding": "shortest distance across 2.28 Å (Pd–P, the film's atom first); contacts within 1.17 times their covalent radii and 0.7 Å of both atoms' shortest: Pd–P 15.4 per nm² at 2.28–2.41 Å, Pd–In 19.8 per nm² at 2.55–3.01 Å", "structure": {"cell_A": [[0.0, 5.709, 0.0], [-15.939, 0.0, 0.0], [0.0, 0.0, 50.4]], "symbols": "Ga P In P Ga P In P Ga P In P Ga P In P Ga P In P Ga P In P Ga P In P Ga P In P Ga P In P Ga P In P Ga P In P Ga P In P Ga P In P Ga P In P Ga P In P Ga P In P Ga P In P Ga P In P Ga P In P Ga P In P Ga P In P Ga P In P Ga P In P Ga P In P Se Pd Pd Pd Pd Se Pd Pd Pd Pd Se Pd Pd Pd Pd Se Pd Pd Pd Pd Se Pd Pd Pd Pd Se Pd Pd Pd Pd Se Pd Pd Pd Pd Se Pd Pd Pd Pd Se Pd Pd Pd Pd Se Pd Pd Pd Pd Se Pd Pd Pd Pd Se Pd Pd Pd Pd Se Pd Pd Pd Pd Se Pd Pd Pd Pd Se Pd Pd Pd Pd", "substrate_atoms": 96, "positions_from_the_learned_potential_A": [[-9.97, 2.5, 7.93], [-11.96, 1.45, 7.23], [-11.95, 0.02, 9.37], [-9.96, 4.18, 9.55], [-9.96, 2.84, 11.52], [-11.95, 1.52, 11.46], [-11.95, 0.0, 13.48], [-9.96, 4.16, 13.48], [-9.96, 2.85, 15.47], [-11.95, 1.55, 15.47], [-11.95, 0.0, 17.46], [-9.96, 4.16, 17.46], [-9.96, 2.85, 19.46], [-11.95, 1.55, 19.46], [-11.95, 0.0, 21.45], [-9.96, 4.16, 21.45], [-9.96, 2.85, 23.44], [-11.95, 1.55, 23.44], [-11.92, 5.7, 25.43], [-9.93, 4.2, 25.4], [-9.96, 2.92, 27.36], [-11.96, 1.59, 27.37], [-12.04, 0.82, 29.73], [-10.21, 3.95, 29.55], [-5.98, 2.5, 7.93], [-7.97, 1.45, 7.23], [-7.97, 0.02, 9.37], [-5.98, 4.18, 9.55], [-5.97, 2.84, 11.52], [-7.97, 1.52, 11.46], [-7.97, 0.0, 13.48], [-5.98, 4.16, 13.48], [-5.98, 2.85, 15.47], [-7.97, 1.55, 15.47], [-7.97, 0.0, 17.46], [-5.98, 4.16, 17.46], [-5.98, 2.85, 19.46], [-7.97, 1.55, 19.46], [-7.97, 0.0, 21.45], [-5.98, 4.16, 21.45], [-5.98, 2.85, 23.44], [-7.97, 1.55, 23.44], [-7.95, 0.05, 25.52], [-5.97, 4.17, 25.46], [-5.95, 2.83, 27.41], [-7.98, 1.58, 27.56], [-7.92, 1.12, 30.13], [-5.84, 3.76, 29.63], [-2.0, 2.5, 7.93], [-3.99, 1.45, 7.23], [-3.98, 0.02, 9.37], [-1.99, 4.18, 9.55], [-1.99, 2.84, 11.52], [-3.98, 1.52, 11.46], [-3.98, 0.0, 13.48], [-1.99, 4.16, 13.48], [-1.99, 2.85, 15.47], [-3.98, 1.55, 15.47], [-3.98, 0.0, 17.46], [-1.99, 4.16, 17.46], [-1.99, 2.85, 19.46], [-3.98, 1.55, 19.46], [-3.98, 0.0, 21.45], [-1.99, 4.16, 21.45], [-1.99, 2.85, 23.44], [-3.98, 1.55, 23.44], [-4.0, 0.02, 25.47], [-2.02, 4.17, 25.39], [-2.03, 2.88, 27.33], [-3.95, 1.5, 27.52], [-3.51, 1.02, 30.03], [-1.82, 3.96, 29.49], [-13.95, 2.5, 7.93], [-0.0, 1.45, 7.23], [-15.94, 0.02, 9.37], [-13.95, 4.18, 9.55], [-13.94, 2.84, 11.52], [-15.94, 1.52, 11.46], [0.0, 0.0, 13.48], [-13.95, 4.16, 13.48], [-13.95, 2.85, 15.47], [0.0, 1.55, 15.47], [0.0, 0.0, 17.46], [-13.95, 4.16, 17.46], [-13.95, 2.85, 19.46], [0.0, 1.55, 19.46], [0.0, 0.0, 21.45], [-13.95, 4.16, 21.45], [-13.95, 2.85, 23.44], [0.0, 1.55, 23.44], [-0.02, 5.65, 25.36], [-13.94, 4.19, 25.39], [-13.99, 2.83, 27.28], [-0.05, 1.55, 27.26], [-15.94, 0.25, 29.37], [-14.14, 3.77, 29.46], [-15.68, 1.09, 43.17], [-0.95, 3.04, 42.33], [-1.62, 0.22, 41.91], [-14.95, 4.95, 41.73], [-14.31, 2.04, 41.38], [-13.01, 3.98, 40.58], [-0.86, 2.0, 39.84], [-0.42, 4.83, 39.3], [-13.67, 0.23, 39.17], [-14.19, 3.04, 38.65], [-15.63, 1.08, 37.94], [-1.11, 3.05, 37.27], [-1.65, 0.19, 36.73], [-14.93, 4.83, 36.55], [-14.34, 1.99, 36.08], [-12.97, 3.96, 35.35], [-0.82, 1.91, 34.76], [-0.43, 4.53, 33.96], [-13.86, 0.09, 34.06], [-14.12, 2.92, 33.43], [-15.82, 1.01, 32.78], [-1.18, 2.44, 31.06], [-1.71, 5.34, 31.46], [-14.86, 4.73, 31.48], [-14.4, 1.95, 30.81], [-5.05, 1.09, 43.17], [-6.26, 3.04, 42.33], [-6.93, 0.22, 41.91], [-4.32, 4.95, 41.73], [-3.68, 2.04, 41.38], [-2.39, 3.98, 40.58], [-6.18, 2.0, 39.84], [-5.73, 4.83, 39.3], [-3.05, 0.23, 39.17], [-3.57, 3.04, 38.65], [-5.0, 1.08, 37.94], [-6.43, 3.05, 37.27], [-6.96, 0.19, 36.73], [-4.3, 4.83, 36.55], [-3.85, 2.0, 35.94], [-2.34, 3.89, 35.4], [-6.39, 1.94, 34.64], [-5.48, 4.53, 33.97], [-2.86, 0.13, 33.99], [-3.13, 2.98, 33.24], [-4.81, 1.09, 33.06], [-7.99, 4.06, 30.37], [-6.15, 2.63, 31.72], [-5.68, 5.58, 31.04], [-3.76, 3.65, 30.65], [-10.36, 1.09, 43.17], [-11.57, 3.04, 42.33], [-12.25, 0.22, 41.91], [-9.63, 4.95, 41.73], [-9.0, 2.04, 41.38], [-7.7, 3.98, 40.58], [-11.49, 2.0, 39.84], [-11.04, 4.83, 39.3], [-8.36, 0.23, 39.17], [-8.88, 3.04, 38.65], [-10.32, 1.08, 37.94], [-11.74, 3.05, 37.27], [-12.27, 0.19, 36.73], [-9.62, 4.83, 36.55], [-9.05, 2.02, 35.94], [-7.57, 4.06, 35.31], [-11.67, 1.98, 34.74], [-11.02, 4.77, 34.07], [-7.64, 0.24, 32.83], [-8.63, 3.42, 33.23], [-9.78, 1.17, 33.51], [-12.27, 4.01, 30.71], [-12.23, 1.13, 32.27], [-10.02, 5.36, 31.43], [-10.08, 2.37, 31.16]], "relaxed_positions_A": [[-9.97, 2.5, 7.93], [-11.96, 1.45, 7.23], [-11.95, 0.02, 9.37], [-9.96, 4.18, 9.55], [-9.96, 2.84, 11.52], [-11.95, 1.52, 11.46], [-11.95, 0.0, 13.48], [-9.96, 4.16, 13.48], [-9.96, 2.85, 15.47], [-11.95, 1.55, 15.47], [-11.95, 0.0, 17.46], [-9.96, 4.16, 17.46], [-9.96, 2.85, 19.46], [-11.95, 1.55, 19.46], [-11.95, 0.0, 21.45], [-9.96, 4.16, 21.45], [-9.96, 2.85, 23.44], [-11.95, 1.55, 23.44], [-11.94, 5.71, 25.45], [-9.94, 4.18, 25.41], [-9.96, 2.87, 27.37], [-11.97, 1.55, 27.43], [-12.16, 0.69, 29.8], [-10.11, 3.86, 29.54], [-5.98, 2.5, 7.93], [-7.97, 1.45, 7.23], [-7.97, 0.02, 9.37], [-5.98, 4.18, 9.55], [-5.97, 2.84, 11.52], [-7.97, 1.52, 11.46], [-7.97, 0.0, 13.48], [-5.98, 4.16, 13.48], [-5.98, 2.85, 15.47], [-7.97, 1.55, 15.47], [-7.97, 0.0, 17.46], [-5.98, 4.16, 17.46], [-5.98, 2.85, 19.46], [-7.97, 1.55, 19.46], [-7.97, 0.0, 21.45], [-5.98, 4.16, 21.45], [-5.98, 2.85, 23.44], [-7.97, 1.55, 23.44], [-7.94, 0.02, 25.51], [-5.95, 4.16, 25.45], [-5.91, 2.83, 27.41], [-7.95, 1.58, 27.53], [-7.88, 1.08, 30.05], [-5.83, 3.8, 29.62], [-2.0, 2.5, 7.93], [-3.99, 1.45, 7.23], [-3.98, 0.02, 9.37], [-1.99, 4.18, 9.55], [-1.99, 2.84, 11.52], [-3.98, 1.52, 11.46], [-3.98, 0.0, 13.48], [-1.99, 4.16, 13.48], [-1.99, 2.85, 15.47], [-3.98, 1.55, 15.47], [-3.98, 0.0, 17.46], [-1.99, 4.16, 17.46], [-1.99, 2.85, 19.46], [-3.98, 1.55, 19.46], [-3.98, 0.0, 21.45], [-1.99, 4.16, 21.45], [-1.99, 2.85, 23.44], [-3.98, 1.55, 23.44], [-3.98, 0.04, 25.49], [-2.01, 4.18, 25.39], [-2.0, 2.87, 27.32], [-3.91, 1.5, 27.56], [-3.49, 0.94, 30.11], [-1.72, 3.9, 29.51], [-13.95, 2.5, 7.93], [-0.0, 1.45, 7.23], [-15.94, 0.02, 9.37], [-13.95, 4.18, 9.55], [-13.94, 2.84, 11.52], [-15.94, 1.52, 11.46], [0.0, 0.0, 13.48], [-13.95, 4.16, 13.48], [-13.95, 2.85, 15.47], [0.0, 1.55, 15.47], [0.0, 0.0, 17.46], [-13.95, 4.16, 17.46], [-13.95, 2.85, 19.46], [0.0, 1.55, 19.46], [0.0, 0.0, 21.45], [-13.95, 4.16, 21.45], [-13.95, 2.85, 23.44], [0.0, 1.55, 23.44], [-0.01, 5.66, 25.37], [-13.93, 4.18, 25.37], [-13.96, 2.86, 27.3], [-0.02, 1.56, 27.28], [-15.98, 0.33, 29.45], [-14.24, 3.93, 29.42], [-15.74, 1.13, 43.2], [-1.01, 3.09, 42.36], [-1.69, 0.26, 41.94], [-15.01, 4.99, 41.76], [-14.38, 2.08, 41.42], [-13.08, 4.02, 40.61], [-0.93, 2.04, 39.87], [-0.48, 4.87, 39.33], [-13.74, 0.28, 39.2], [-14.26, 3.08, 38.68], [-15.7, 1.12, 37.97], [-1.18, 3.09, 37.3], [-1.72, 0.24, 36.76], [-15.0, 4.87, 36.58], [-14.44, 2.05, 36.09], [-13.03, 4.0, 35.38], [-0.94, 1.99, 34.74], [-0.41, 4.68, 34.12], [-13.81, 0.21, 34.14], [-14.2, 3.04, 33.45], [-15.76, 1.06, 32.83], [-1.32, 2.33, 31.12], [-1.59, 5.21, 31.53], [-14.42, 5.08, 31.48], [-14.52, 2.17, 30.85], [-5.12, 1.13, 43.2], [-6.33, 3.09, 42.36], [-7.0, 0.26, 41.94], [-4.39, 4.99, 41.76], [-3.75, 2.08, 41.42], [-2.46, 4.02, 40.61], [-6.24, 2.04, 39.87], [-5.8, 4.87, 39.33], [-3.12, 0.28, 39.2], [-3.63, 3.08, 38.68], [-5.07, 1.12, 37.97], [-6.49, 3.09, 37.3], [-7.03, 0.24, 36.76], [-4.37, 4.87, 36.58], [-3.89, 2.01, 35.98], [-2.4, 3.93, 35.41], [-6.44, 1.97, 34.67], [-5.68, 4.64, 34.04], [-2.87, 0.14, 33.96], [-3.3, 3.06, 33.25], [-4.87, 1.1, 33.13], [-7.96, 4.09, 30.44], [-6.08, 2.6, 31.64], [-5.66, 5.53, 31.13], [-3.73, 3.69, 30.59], [-10.43, 1.13, 43.2], [-11.64, 3.09, 42.36], [-12.31, 0.26, 41.94], [-9.7, 4.99, 41.76], [-9.06, 2.08, 41.42], [-7.77, 4.02, 40.61], [-11.56, 2.04, 39.87], [-11.11, 4.87, 39.33], [-8.43, 0.28, 39.2], [-8.95, 3.08, 38.68], [-10.38, 1.12, 37.97], [-11.81, 3.09, 37.3], [-12.34, 0.24, 36.76], [-9.68, 4.87, 36.58], [-9.09, 2.01, 36.0], [-7.69, 4.04, 35.4], [-11.68, 2.06, 34.81], [-11.01, 4.76, 34.1], [-7.77, 0.44, 32.73], [-8.55, 3.52, 33.24], [-9.9, 1.19, 33.51], [-12.22, 3.7, 30.5], [-12.28, 1.31, 32.28], [-10.15, 5.32, 31.37], [-9.95, 2.34, 31.23]], "largest_force_eV_per_A": 0.048}, "notes_on_the_results": {"warnings": ["The joined cell has rearranged, moving an atom of In in InGaP₂ by 1.3 Å and an atom of Pd in Pd₄Se by 2.5 Å, and another search could end elsewhere.", "The crystals have begun to react or mix, and the values include that. These atoms have lost at least half of their shortest bonds to their own crystal, and are bonded to the other: 2 P of InGaP₂ (from In to Pd), 2 In of InGaP₂ (from P to Pd) and 1 Pd of Pd₄Se (from Se to P).", "Alone, the slab of Pd₄Se has rearranged, moving an atom of Pd by 2.5 Å. Its bare levels are that slab's, and the work is measured against it.", "The joined cell is the search's own, and wasn't started again from the lower bare film, so it may not be the lowest. A lower one would have a higher work, and could have another line-up and dipole.", "The comparison with measurements had each search's own bare slabs and joined cell, so it doesn't test a work that is found this way."]}, "run_times": ["structure search with the learned potential PET-MAD and D3 (171 atoms): 399 s on 16 vCPUs (Intel Xeon).", "r²SCAN+rVV10 potentials and edges of a bulk crystal in our DFT code (4 atoms): 5 s on 16 vCPUs (AMD EPYC).", "HSE06 band edges of a bulk crystal in our DFT code (4 atoms): 8 s on 16 vCPUs (AMD EPYC).", "r²SCAN+rVV10 relaxation of a slab in our DFT code, 7 runs (75 to 171 atoms): 137 to 1,822 s each on 16 vCPUs (AMD EPYC).", "r²SCAN+rVV10 single point of a slab in our DFT code, 7 runs (75 to 171 atoms): 90 to 763 s each on 16 vCPUs (AMD EPYC, Intel Xeon).", "r²SCAN+rVV10 relaxation of the film that starts from the table's slab in our DFT code (75 atoms): 423 s on 16 vCPUs (Intel Xeon).", "r²SCAN+rVV10 single point of the film that starts from the table's slab in our DFT code (75 atoms): 257 s on 16 vCPUs (Intel Xeon).", "HSE06 band edges of InGaP₂, at listed points and over the zone, in our DFT code (4 atoms): 10 s on 16 vCPUs (Intel Xeon)."]}